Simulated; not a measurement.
{"material": "Fm-3m Rh(111) on P-3m1 SrZn₂As₂(0001)", "family": "metals on semiconductors and insulators", "design": {"substrate": "SrZn2As2", "film": "Rh", "fit": 1}, "method": "One abrupt interface between two stoichiometric slabs in vacuum, at 0 K, with the film strained to the substrate. Indices are on the axes of each space group's standard setting. Each crystal was relaxed beforehand in r²SCAN+rVV10 in VASP. The learned potential PET-MAD ranked its faces and endings, and with D3 chose the arrangement, and but for magnetic metals and some other magnets set the film's thinning and inner displacements and each slab's far face, which DFT holds as they are. r²SCAN+rVV10 in our DFT code (PAW, 480 eV, dipole correction) relaxed up to 6 Å on each side of the interface, and the same atoms of each slab alone, for up to three pairs of endings. The values are those of the pair with the highest work of separation less the cost of its two cuts, which is the potential's less what the bare slabs gain in DFT. Band edges are those of the unstrained bulk crystals in HSE06, plus any spin–orbit shift from r²SCAN in VASP, lined up by the atoms' potentials in each slab's middle, and followed to the interface along any field there.", "check_against_measurements": {"summary": "The barriers were compared with published measurements on 249 pairs, whatever face was measured and with a pair's two barriers related by its measured gap, and were 0.45 eV off for electrons and 0.53 for holes (root mean square), with the largest misses on wide gaps. Their differences between two substrates under one metal beat predicting none, though for electrons only narrowly without the gaps of over 5 eV, but those between two metals on one substrate didn't: they were 0.44 eV off against 0.38, though 70% of those measured at 0.2 eV or more had the right sign. The works were compared with those of 62 pairs, mostly from liquid drops on ceramics or glass and then raised by 28% (the median by which the solid metals' calculated surface energies exceed their liquids' measured surface tensions), and were 0.76 J/m² too high on average, most of all on nitrides, SiC and diamond, and their differences were worse than predicting none (1.04 against 0.54 J/m²). The dipole is unchecked. Where two metals' barriers were calculated to differ by 0.65 eV or more, the measured difference was typically a third of that, so a ranking of metals is the calculation's, and may not hold in real contacts. The 25 electron barriers that were calculated at 0.6 eV or less, with 1.5 eV or more for holes, were 0.5 eV too low on average. About a fifth of the library was added after this comparison: most of its magnets, ordered alloys and semimetals, every crystal of over 24 atoms, and those with Pr, Nd or a noble gas. Eleven electron barriers with those metals, seven of them Cr's, were then 0.77 eV off, or 0.43 without Cr on BN, which was 2.2 eV too low. Three more were stopped unfinished.", "properties": {"electron barrier": {"bar": "missed, with an error in a change of substrate of 0.63 eV, against a bar of 0.40 and 1.31 for predicting no change", "least_change_taken_as_resolved": "0.65 eV"}, "hole barrier": {"bar": "missed, with an error in a change of substrate of 0.80 eV, against a bar of 0.40 and 1.71 for predicting no change", "least_change_taken_as_resolved": "0.8 eV"}}, "failed": {"a barrier's change between two metals on one substrate": "an error of 0.44 eV, against a bar of 0.40 and 0.38 for predicting no change", "work of separation": "an error in a change of 1.04 J/m², against a bar of 0.45 and 0.54 for predicting no change"}}, "known_limit": "Against measurements of liquid metals on crystals with a gap, this method's works of separation did worse than predicting no change. They are those of ideal, clean faces, and can be many times the measured ones, above all on diamond, SiC and nitrides.", "warnings": ["Nothing tests how far the two crystals would react in time, or whether this interface could be grown. Other faces, endings or oxygen contents can give very different values."], "substrate": {"formula": "SrZn2As2", "space_group": "P-3m1", "lattice_lengths_A": [4.202, 4.202, 7.247], "face": "(0001)", "cells_in_the_ending": 1, "outer_planes_before_relaxing": "Zn, As at 0.7 Å, Sr at 2.7 Å", "on_the_relaxed_bare_face": "each element's outermost atom lies at a depth of 0.0 Å for Zn, 0.4 Å for As and 2.5 Å for Sr", "hse06_gap_eV": 1.09, "r2scan_rvv10_gap_without_spin_orbit_coupling_eV": 0.73, "spin_orbit_coupling_included": true, "bare_ionisation_energy_eV": 4.72, "bare_electron_affinity_eV": 3.63}, "film": {"formula": "Rh", "space_group": "Fm-3m", "lattice_lengths_A": [3.795, 3.795, 3.795], "face": "(111)", "cells_in_the_ending": 1, "outer_planes_before_relaxing": "Rh, Rh at 2.2 Å", "note": "The lattice lengths are the unstrained crystal's, and the bare levels the strained film's.", "bare_work_function_eV": 5.15}, "fit": "7 cells of Rh(111) on 3 of SrZn₂As₂(0001), with [12-3] along [1-100], in 45.9 Å² and 102 atoms; the film is strained by +2.5% and +2.5% in the plane and −1.2% along its normal", "values": {"electron_barrier_eV": 0.42, "hole_barrier_eV": 0.67, "work_of_separation_J_per_m2": 2.4, "shortest_distance_across_A": 2.41, "interface_dipole_eV": 1.1}, "standard_errors": {}, "definitions": {"electron_barrier_eV": "The substrate's conduction edge less the Fermi level.", "hole_barrier_eV": "The Fermi level less the substrate's valence edge.", "work_of_separation_J_per_m2": "The energy to part the interface into two relaxed slabs, with the film still strained.", "shortest_distance_across_A": "The shortest distance between an atom of the substrate and one of the film.", "interface_dipole_eV": "How far joining raises the film's levels against the substrate's, from where a common vacuum level puts them."}, "search": ["the learned potential PET-MAD, with D3's dispersion, relaxed 32 placings, and has a work of separation of 2.51 J/m² for this one", "SrZn₂As₂ ends, before relaxing and in one cell of its face, in Zn, As at 0.7 Å, Sr at 2.7 Å"], "other_endings": [], "bonding": "shortest distance across 2.41 Å (Rh–Zn, the film's atom first); contacts within 1.17 times their covalent radii and 0.7 Å of both atoms' shortest: Rh–Zn 19.6 per nm² at 2.41–2.95 Å, Rh–As 15.3 per nm² at 2.58–2.77 Å", "structure": {"cell_A": [[0.0, 7.278, 0.0], [-6.303, -3.639, 0.0], [0.0, 0.0, 53.76]], "symbols": "Zn As Sr As Zn Zn As Sr As Zn Zn As Sr As Zn Zn As Sr As Zn Zn As Sr As Zn Zn As Sr As Zn Zn As Sr As Zn Zn As Sr As Zn Zn As Sr As Zn Zn As Sr As Zn Zn As Sr As Zn Zn As Sr As Zn Rh Rh Rh Rh Rh Rh Rh Rh Rh Rh Rh Rh Rh Rh Rh Rh Rh Rh Rh Rh Rh Rh Rh Rh Rh Rh Rh Rh Rh Rh Rh Rh Rh Rh Rh Rh Rh Rh Rh Rh Rh Rh", "substrate_atoms": 60, "positions_from_the_learned_potential_A": [[-2.1, 1.21, 7.21], [-4.21, 2.43, 7.56], [-4.2, 0.0, 9.66], [-2.1, 1.21, 11.63], [-4.2, 2.43, 12.35], [-2.1, 1.21, 14.22], [-4.2, 2.43, 14.94], [-4.2, 0.0, 16.91], [-2.1, 1.21, 18.88], [-4.2, 2.43, 19.6], [-2.1, 1.21, 21.47], [-4.2, 2.43, 22.19], [-4.2, 0.0, 24.16], [-2.1, 1.21, 26.13], [-4.2, 2.43, 26.85], [-2.1, 1.21, 28.72], [-4.19, 2.42, 29.44], [-4.27, -0.03, 31.38], [-2.1, 1.21, 33.08], [-4.01, 2.43, 33.79], [-4.2, -2.43, 7.21], [-0.0, 2.43, 7.56], [-6.3, -3.64, 9.66], [-4.2, -2.43, 11.63], [-6.3, -1.21, 12.35], [-4.2, -2.43, 14.22], [-6.3, -1.21, 14.94], [0.0, 0.0, 16.91], [-4.2, -2.43, 18.88], [-6.3, -1.21, 19.6], [-4.2, -2.43, 21.47], [-6.3, -1.21, 22.19], [0.0, 0.0, 24.16], [-4.2, -2.43, 26.13], [-6.3, -1.21, 26.85], [-4.2, -2.43, 28.72], [-0.01, 2.42, 29.44], [-6.25, 3.59, 31.37], [-4.2, 4.85, 33.59], [-0.08, 2.24, 33.79], [-0.0, 4.85, 7.21], [-2.1, -1.21, 7.56], [-2.1, 3.64, 9.66], [-0.0, 4.85, 11.63], [-2.1, 6.07, 12.35], [-0.0, 4.85, 14.22], [-2.1, 6.07, 14.94], [-2.1, 3.64, 16.91], [-0.0, 4.85, 18.88], [-2.1, 6.07, 19.6], [-0.0, 4.85, 21.47], [-2.1, 6.07, 22.19], [-2.1, 3.64, 24.16], [-0.0, 4.85, 26.13], [-2.1, 6.07, 26.85], [-0.0, 4.85, 28.72], [-2.11, -1.2, 29.44], [-2.09, 3.71, 31.38], [-6.3, 1.2, 33.88], [-2.19, -1.06, 33.79], [-5.1, 0.15, 46.55], [-3.6, 0.67, 44.46], [-4.8, 1.71, 42.32], [-5.08, 0.13, 40.14], [-3.57, 0.65, 37.96], [-4.83, 1.67, 35.95], [-0.6, 1.71, 46.55], [-5.4, -1.41, 44.46], [-0.29, 3.27, 42.32], [-0.6, 1.72, 40.14], [-5.4, -1.41, 38.0], [-0.32, 3.32, 35.95], [-4.2, 4.83, 46.55], [-2.7, 5.35, 44.46], [-3.9, -0.89, 42.32], [-4.2, 4.83, 40.15], [-2.7, 5.36, 38.0], [-3.9, -0.9, 35.83], [-2.4, -0.37, 46.55], [-0.9, 0.15, 44.46], [-2.1, 1.19, 42.32], [-2.39, -0.36, 40.14], [-0.89, 0.19, 37.96], [-2.1, 1.2, 35.62], [-6.0, 2.75, 46.55], [-4.5, 3.27, 44.46], [-5.7, -2.97, 42.32], [-5.99, 2.77, 40.14], [-4.49, 3.27, 38.0], [-5.69, -2.96, 35.83], [-3.3, 2.23, 46.55], [-1.8, 2.75, 44.46], [-3.0, 3.79, 42.32], [-3.3, 2.22, 40.14], [-1.83, 2.74, 37.96], [-3.01, 3.8, 35.83], [-1.5, 4.31, 46.55], [-6.3, 1.19, 44.46], [-1.2, 5.87, 42.32], [-1.52, 4.31, 40.14], [-6.3, 1.19, 38.09], [-1.14, 5.86, 35.95]], "relaxed_positions_A": [[-2.1, 1.21, 7.21], [-4.21, 2.43, 7.56], [-4.2, 0.0, 9.66], [-2.1, 1.21, 11.63], [-4.2, 2.43, 12.35], [-2.1, 1.21, 14.22], [-4.2, 2.43, 14.94], [-4.2, 0.0, 16.91], [-2.1, 1.21, 18.88], [-4.2, 2.43, 19.6], [-2.1, 1.21, 21.47], [-4.2, 2.43, 22.19], [-4.2, 0.0, 24.16], [-2.1, 1.21, 26.13], [-4.2, 2.43, 26.85], [-2.1, 1.21, 28.72], [-4.19, 2.42, 29.42], [-4.27, -0.02, 31.39], [-2.1, 1.21, 33.06], [-4.0, 2.44, 33.8], [-4.2, -2.43, 7.21], [-0.0, 2.43, 7.56], [-6.3, -3.64, 9.66], [-4.2, -2.43, 11.63], [-6.3, -1.21, 12.35], [-4.2, -2.43, 14.22], [-6.3, -1.21, 14.94], [0.0, 0.0, 16.91], [-4.2, -2.43, 18.88], [-6.3, -1.21, 19.6], [-4.2, -2.43, 21.47], [-6.3, -1.21, 22.19], [0.0, 0.0, 24.16], [-4.2, -2.43, 26.13], [-6.3, -1.21, 26.85], [-4.2, -2.43, 28.72], [-0.01, 2.42, 29.42], [-6.25, 3.59, 31.39], [-4.2, 4.85, 33.57], [-0.08, 2.23, 33.8], [-0.0, 4.85, 7.21], [-2.1, -1.21, 7.56], [-2.1, 3.64, 9.66], [0.0, 4.85, 11.63], [-2.1, 6.07, 12.35], [0.0, 4.85, 14.22], [-2.1, 6.07, 14.94], [-2.1, 3.64, 16.91], [0.0, 4.85, 18.88], [-2.1, 6.07, 19.6], [0.0, 4.85, 21.47], [-2.1, 6.07, 22.19], [-2.1, 3.64, 24.16], [0.0, 4.85, 26.13], [-2.1, 6.07, 26.85], [0.0, 4.85, 28.72], [-2.1, -1.2, 29.42], [-2.08, 3.71, 31.39], [-6.3, 1.2, 33.86], [-2.22, -1.05, 33.8], [-5.1, 0.16, 46.55], [-3.6, 0.68, 44.46], [-4.8, 1.72, 42.32], [-5.08, 0.14, 40.15], [-3.58, 0.66, 37.96], [-4.82, 1.67, 35.93], [-0.6, 1.72, 46.55], [-5.4, -1.4, 44.46], [-0.3, 3.28, 42.32], [-0.61, 1.72, 40.14], [-5.4, -1.4, 38.01], [-0.32, 3.32, 35.93], [-4.2, 4.83, 46.55], [-2.7, 5.35, 44.46], [-3.9, -0.88, 42.32], [-4.2, 4.83, 40.15], [-2.7, 5.35, 38.01], [-3.88, -0.9, 35.84], [-2.4, -0.36, 46.55], [-0.9, 0.16, 44.46], [-2.1, 1.2, 42.32], [-2.38, -0.36, 40.14], [-0.9, 0.18, 37.96], [-2.09, 1.2, 35.67], [-6.0, 2.76, 46.55], [-4.5, 3.28, 44.46], [-5.7, -2.96, 42.32], [-5.99, 2.77, 40.15], [-4.5, 3.28, 38.01], [-5.69, -2.94, 35.84], [-3.3, 2.24, 46.55], [-1.8, 2.76, 44.46], [-3.0, 3.8, 42.32], [-3.3, 2.22, 40.14], [-1.82, 2.75, 37.96], [-3.01, 3.78, 35.84], [-1.5, 4.31, 46.55], [-6.3, 1.2, 44.46], [-1.2, 5.88, 42.32], [-1.51, 4.31, 40.15], [-6.3, 1.2, 38.09], [-1.14, 5.87, 35.93]], "largest_force_eV_per_A": 0.055}, "run_times": ["structure search with the learned potential PET-MAD and D3 (102 atoms): 119 s on 16 vCPUs (AMD EPYC).", "r²SCAN+rVV10 potentials and edges of a bulk crystal in our DFT code (5 atoms): 5 s on 16 vCPUs (AMD EPYC).", "HSE06 band edges of a bulk crystal in our DFT code (5 atoms): 7 s on 16 vCPUs (AMD EPYC).", "r²SCAN+rVV10 relaxation of a slab in our DFT code, 3 runs (42 to 102 atoms): 31 to 365 s each on 16 vCPUs (AMD EPYC, Intel Xeon).", "r²SCAN+rVV10 single point of a slab in our DFT code (102 atoms): 391 s on 60 vCPUs (Intel Xeon).", "r²SCAN+rVV10 single point of a slab in our DFT code, 2 runs (42 to 60 atoms): 55 to 111 s each on 16 vCPUs (AMD EPYC)."]}